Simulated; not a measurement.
{"reaction": "SiCl(CH3)3 + F → SiCl(CH2)(CH3)2 + HF", "what": "Abstraction in the gas: F takes H from C.", "about": "One reaction of two uncharged molecules in the gas. The first is a precursor for atomic layer or chemical vapour deposition, a fragment of one or the product of its earlier exchanges, and the other a co-reactant, etchant, by-product or radical that it may meet. Such reactions run where doses overlap, and are only analogues of those on a surface. The reaction was listed by rule, so the same pair may react faster in another way, and its molecules may never have been made. Each is taken as a monomer, though some, such as BH3 and many of Al's, dimerise. Formulas show which atoms are joined, and no multiple bonds.", "method": {"program": "PySCF 2.15.1, in Gaussian basis sets with density fitting. Elements beyond Kr have scalar-relativistic core potentials, and lighter ones no relativity.", "search": "The learned potential OrbMol-v2 searched each molecule's shapes, conformers and spins. It sought the path from random guesses with the bonds half made, and by drawing the free molecules together, and followed each saddle down on both sides. Isomers of one complex are taken to interconvert freely.", "structures": "The lowest few forms of each molecule and the lowest path's saddles were relaxed in ωB97X-D3(BJ), in def2-TZVP with def2-SVP on C and H. So were that path's intermediates, and the reactants' complex and the deepest one where the potential binds them by over 34 kJ/mol, in one whole spin. That functional also gave the harmonic vibrations (by finite differences), the dipoles, the Mayer bond orders and the Hirshfeld charges, whose free atoms are spherical, spin-restricted Hartree–Fock ones.", "energies": "Single points on those structures in def2-TZVPD, with no counterpoise correction. ωB97M-V is the main method, and each molecule has the spin that is lowest in it. Open shells are unrestricted, and so is a singlet saddle, pair's complex or molecule with a partly filled d shell, where ωB97X-D3(BJ) finds that lower. Those states were tested for stability only in that functional, from which the others start. The d⁰ molecules of Cr, Ru and Os were tested too, unless a doubt says otherwise, but are taken as open shells only where all four functionals prefer that by 8 kJ/mol or more, since exact exchange favours it. Other singlet molecules are restricted and untested. r²SCAN has no exact exchange, and usually puts barriers too low. Spin–orbit coupling is left out, but for the levels of free O, OH and halogen atoms, which are from separate first-order PBE0 runs in our DFT code.", "CCSD(T)": "On restricted Hartree–Fock orbitals with a frozen core, in def2-TZVPP, plus MP2's change on going to def2-QZVPP. It isn't extrapolated to a complete basis. Transition metals' outer s and p shells, and the d shells of Ga to Br and In to I, are correlated in these valence bases with no counterpoise correction, which overbinds their saddles and complexes (by up to 26 kJ/mol, or 39%, in a few tests in MP2).", "thermal_terms": "Ideal gases at 1 bar, of rigid rotors with unscaled harmonic vibrations, each in one conformer. The entropy of modes under about 100 cm⁻¹ is damped by Grimme's formula. All the methods share these terms."}, "known_errors": ["Against measurements on small molecules, ωB97M-V missed three of our five marks. Its reaction enthalpies are off by 7 kJ/mol on average (8%) in 27 cases with no transition metal, which passed, and by 20 (24%) in 14 with one, which missed. Its 16 rates of abstraction are off threefold on average, which passed. Its 12 other rates are off twentyfold, and their changes between like cases by 106%, which missed. The worst are its only two of transition metals: Ti(NMe2)4 with NH3 is ten million times too slow, for no known reason, and Fe(CO)4 with H2, which changes spin, 20,000 times too fast. Its 20 activation energies are off by 7 kJ/mol (42%), which missed. In that order CCSD(T), which lacks that Ti case, is off by 6%, 16%, elevenfold, eightfold and 21%. Four more cases have no calculated rate. Nearly all the rates are of silanes and germanes, and none is of Mo, W, Ru, Rh or Ir, nor of an exchange between centres, a silylation, an addition to an oxo or a transfer of O.", "In 47 random cases with a rate, most of them small, a separate search from other random starts gave one over ten times higher in 1 (2%), by 300,000 times, and over ten times lower in 2.", "DFT refines only the potential's lowest saddle for a stage, unless that fails. "], "molecules": {"SiCl(CH3)3": {"spin": "singlet", "reacting_bonds": ["C–H 1.10 Å, order 0.93"], "charges_e": ["C -0.24"], "dipole_D": 2.32, "symmetry_number": 3}, "F": {"spin": "doublet", "dipole_D": 0.0, "symmetry_number": 1}, "SiCl(CH2)(CH3)2": {"spin": "doublet", "dipole_D": 2.28, "symmetry_number": 1}, "HF": {"spin": "singlet", "reacting_bonds": ["F–H 0.93 Å, order 0.97"], "charges_e": ["F -0.22"], "dipole_D": 1.9, "symmetry_number": 1}}, "reaction_enthalpy_at_298_K_kJ_mol": {"ωB97M-V": -134.3, "PW6B95-D3(BJ)": -134.9, "PBE0-D3(BJ)": -135.5, "r²SCAN-D4": -147.6, "CCSD(T)": -141.7, "range": "13.3 kJ/mol, 10% of their mean size", "signs": "agree"}, "of_which_zero_point_kJ_mol": -11.4, "reaction_entropy_at_298_K_J_mol_K": 33.0, "ωB97M-V_reaction_free_energy_at_1_bar_kJ_mol": {"100 °C": -146.5, "200 °C": -149.7, "300 °C": -153.0, "400 °C": -156.2}, "paths": [{"whole_spin": "doublet", "tries": 312, "path": "The lowest found, which DFT didn't confirm whole, so it has no rate. A lower one may exist.", "stages": [{"no_saddle_in_DFT": "The potential has one between the reactants' complex and the products' complex. DFT converged no saddle from it.", "electronic_energy_of_the_potentials_saddle_over_the_free_reactants_kJ_mol": {"ωB97M-V": -2.8, "PW6B95-D3(BJ)": -4.9, "PBE0-D3(BJ)": -3.0, "r²SCAN-D4": -8.7, "range": "5.9 kJ/mol, of values near zero", "signs": "agree"}}]}], "run_times": ["search over shapes, conformers and spins, with the learned potential OrbMol-v2, 3 runs (2 to 14 atoms): 12 to 29 s each on 4 vCPUs (AMD EPYC).", "ωB97X-D3(BJ) relaxations and vibrations, and single points in four functionals, in PySCF, 2 runs (13 to 14 atoms): 277 to 279 s each on 8 vCPUs (AMD EPYC, Intel Xeon).", "ωB97X-D3(BJ) relaxations and vibrations, and single points in four functionals, in PySCF, 2 runs (1 to 2 atoms): 7 to 10 s each on 4 vCPUs (AMD EPYC, Intel Xeon).", "search for a reaction's path, with the learned potential OrbMol-v2, 2 runs (15 atoms): 337 to 553 s each on 16 vCPUs (AMD EPYC, Intel Xeon).", "ωB97X-D3(BJ) saddle search and vibrations, and single points in four functionals, in PySCF (15 atoms): 4,241 s on 8 vCPUs (Intel Xeon).", "CCSD(T) in a triple-zeta basis, and MP2 in that and a quadruple-zeta one, in PySCF, 2 runs (13 to 14 atoms): 504 to 2,726 s each on 16 vCPUs (AMD EPYC).", "CCSD(T) in a triple-zeta basis, and MP2 in that and a quadruple-zeta one, in PySCF, 2 runs (1 to 2 atoms): 4 to 5 s each on 4 vCPUs (AMD EPYC, Intel Xeon)."]}